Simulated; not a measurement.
{"series": "Si at the Σ13 (431)[-111] symmetric tilt boundary of bcc metals", "what_changes": "the host", "about": "These values are gathered from the members' own records, and the series may have further members that aren't given here. A pair of members is compared in the methods that have both. The methods disagree on it if two put it in opposite orders, each by more than any stated margin, and it's otherwise too close to tell if one is within that margin. Signs are counted likewise. A percentage is null where the mean size is within the margin. Agreement between methods doesn't show that they're right.", "quantities": [{"quantity": "segregation energy, in eV: the guest's lowest form at the boundary less its lowest in the bulk, so negative where it's bound", "methods_and_checks": ["r²SCAN relaxations, from a learned potential's search, with the other methods as single points on those structures, scaled to their own lattices. They're at 0 K, with one guest in a small periodic cell. In our tests on 14 cases in metals, twice the area moved the lowest segregation energy by 0.04 eV on average (6% of the mean size, and at most 0.20 eV), and the change in the work of separation by 0.05 eV on average (5% of the mean size, and at most 0.39 eV). Harder searches on other potentials found a form over 0.05 eV lower, in the bulk or at the boundary, in none of 40 random cases, and on the faces in 1 of 40. This sort missed its lab check, of segregation energies in metals. Differences between guests' enthalpies in one metal were off by 0.43 eV, or 139% of their measured size. The median of three of our higher-energy boundaries stood for a polycrystal. Ours is the lowest site's energy at 0 K, while a measurement is made hot, and averages over many sites."], "members": [{"member": "Mo", "r²SCAN": -0.77, "PBEsol": -0.7, "RPBE": -0.7}, {"member": "W", "r²SCAN": -1.21, "PBEsol": -1.08, "RPBE": -1.08}], "agreement": {"margin": 0.05, "all methods": {"on_each_member's_sign": {"agree": 2, "disagree": 0}, "on_each_pair's_order": {"agree": 1, "disagree": 0}}, "PBEsol against r²SCAN": {"on_each_member's_sign": {"agree": 2, "disagree": 0}, "on_each_pair's_order": {"agree": 1, "disagree": 0}, "mean_difference": 0.1, "mean_absolute_difference_as_percent_of_the_mean_size": 10.1, "mean_absolute_difference_in_changes_between_members_as_percent_of_their_mean_size": 13.6}, "RPBE against r²SCAN": {"on_each_member's_sign": {"agree": 2, "disagree": 0}, "on_each_pair's_order": {"agree": 1, "disagree": 0}, "mean_difference": 0.1, "mean_absolute_difference_as_percent_of_the_mean_size": 10.1, "mean_absolute_difference_in_changes_between_members_as_percent_of_their_mean_size": 13.6}}}, {"quantity": "change in the ideal work of separation, in eV for each guest, when the boundary is parted into two free faces, with the guest in its lowest form on or just under either face", "methods_and_checks": ["r²SCAN relaxations, from a learned potential's search, with the other methods as single points on those structures, scaled to their own lattices. They're at 0 K, with one guest in a small periodic cell. In our tests on 14 cases in metals, twice the area moved the lowest segregation energy by 0.04 eV on average (6% of the mean size, and at most 0.20 eV), and the change in the work of separation by 0.05 eV on average (5% of the mean size, and at most 0.39 eV). Harder searches on other potentials found a form over 0.05 eV lower, in the bulk or at the boundary, in none of 40 random cases, and on the faces in 1 of 40. This sort passed its lab check, of the sign of a guest's effect on cohesion in metals. Most of those measurements are loose, and the size of the change is unchecked."], "members": [{"member": "Mo", "r²SCAN": -0.77, "PBEsol": -0.72, "RPBE": -0.71}, {"member": "W", "r²SCAN": -1.05, "PBEsol": -0.96, "RPBE": -0.97}], "agreement": {"margin": 0.05, "all methods": {"on_each_member's_sign": {"agree": 2, "disagree": 0}, "on_each_pair's_order": {"agree": 1, "disagree": 0}}, "PBEsol against r²SCAN": {"on_each_member's_sign": {"agree": 2, "disagree": 0}, "on_each_pair's_order": {"agree": 1, "disagree": 0}, "mean_difference": 0.07, "mean_absolute_difference_as_percent_of_the_mean_size": 7.7, "mean_absolute_difference_in_changes_between_members_as_percent_of_their_mean_size": 14.3}, "RPBE against r²SCAN": {"on_each_member's_sign": {"agree": 2, "disagree": 0}, "on_each_pair's_order": {"agree": 1, "disagree": 0}, "mean_difference": 0.07, "mean_absolute_difference_as_percent_of_the_mean_size": 7.7, "mean_absolute_difference_in_changes_between_members_as_percent_of_their_mean_size": 7.1}}}]}